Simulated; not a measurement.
{"property": "ideal tensile strength", "host": "TiSi2", "host_structure": "C49", "load": "tension along [1 0 0]", "series": ["Ideal strengths of C49 TiSi2", "The ideal strength of C49 crystals in tension along [1 0 0]"], "definition": "The crystal is stretched along [1 0 0], which is z, with its atoms and the other five stresses relaxed. The x axis is along [0 1 0]. The ideal strength is the first peak of the true stress against the engineering strain, along a path that keeps the cell's periodicity and the symmetry that the load leaves. It is an upper bound for a crystal with no defects, and real ones usually fail far below it.", "method": "r²SCAN, PBEsol and RPBE each relaxed the crystal and followed its own path, in VASP 6.6.1 (a patched build), in a cell of 6 atoms with 1,280 k-points and Methfessel–Paxton smearing of 0.2 eV. All values are from plane waves to 600 eV and the PAW datasets Ti_sv_GW and Si. Stresses were corrected for the basis's Pulay stress. An optimiser of ours relaxed whatever the load's symmetry leaves free, until what was left should change the stress by about 1% or 0.02 GPa, though a point, even the peak, can be some 6% high where the crystal is about to give way. The highest point was then nudged, within that symmetry, and relaxed again more tightly. A fall of under 2% or 0.12 GPa isn't counted as a peak. The peak is the highest calculated point, so its strain can be off by half a step, and its stress can be about 2% low. The runs had no spin, and at the highest stress a start from parallel moments found no lower state. r²SCAN's path was tested near its highest stress, and further back if it was unstable there. The test took the phonons by finite displacements (Phonopy), at the 6 wavevectors of a supercell of 36 atoms with 108 k-points, and long waves in every direction from the elastic constants under that stress. It misses instabilities at other wavevectors, and any that has healed by that strain. Wavevectors are in the conventional cell's reciprocal vectors. A long wave's stiffness isn't given where a phonon at Γ is imaginary. There is no spin–orbit coupling, zero-point motion or temperature.", "known_errors": "On the cases calculated so far, the main method missed its check against published measurements, most of them taken from abstracts or at second hand: the limit in tension should be at least the strength of the best whiskers, nanowires and sheets, and was 2.4 times that at the median of 31 axes. But it was over 10% below in 5, mostly fcc metals along [1 1 0], whose measurements are themselves doubtful. Over all, the order was right in 84% of the pairs whose measurements differ by over 30%. In a sample of cases, a finer k-mesh with less smearing moved most peaks by under 1%, but several metals' by up to 7%. Where a curve pauses, the mesh can also decide whether that pause counts as the first peak, and so change the value severalfold. Single points in a second code, our DFT code, on the same structures gave most peak stresses within 2%, and all over 1 GPa within 6%. A metal's first slope is less certain than its peak. ", "peak_stress_GPa": {"r2SCAN": 24.3, "PBEsol": 22.1, "RPBE": 20.5}, "agreement": "The methods span 3.8 GPa, or 17% of their mean size.", "strain_at_the_peak_percent": {"r2SCAN": 17.5, "PBEsol": 17.5, "RPBE": 17.5}, "how_the_path_ends": {"r2SCAN, PBEsol and RPBE": "The stress passes through a smooth peak."}, "earlier_instability": "In r²SCAN the path becomes unstable at about 13.7% strain and 22.7 GPa, which is 93% of its highest stress, by a long elastic wave that runs along about (1, 0, 0) in x, y and z and moves the atoms along (0, 0, 1), or else by a phonon at Γ, which is imaginary in the same test. Beyond that the crystal would leave this path. It may fail there, or turn into a less symmetric form that carries more, which wasn't followed.", "peak_stress_over_modulus_under_this_load_r2SCAN": 0.098, "unstrained_crystal": {"space_group": "Cmcm (63)", "conventional_cell_to_which_the_indices_refer": {"r2SCAN": {"a_ang": 3.526, "b_ang": 13.524, "c_ang": 3.565}, "PBEsol": {"a_ang": 3.516, "b_ang": 13.351, "c_ang": 3.559}, "RPBE": {"a_ang": 3.567, "b_ang": 13.657, "c_ang": 3.597}}, "modulus_under_this_load_from_the_elastic_constants_r2SCAN_GPa": 248, "the_same_from_a_parabola_through_the_path's_first_three_points_r2SCAN_GPa": 251, "structure_r2SCAN": {"cell_ang": [[-6.762, 0.0, 1.763], [6.762, 0.0, 1.763], [0.0, 3.565, 0.0]], "atoms_ang": ["Ti -5.366 0.891 1.763", "Ti 5.366 2.674 1.763", "Si 3.385 0.891 1.763", "Si -3.385 2.674 1.763", "Si -0.787 0.891 1.763", "Si 0.787 2.674 1.763"]}}, "path_r2SCAN": {"columns": ["strain_percent", "stress_GPa", "energy_meV_per_atom", "volume_change_percent", "strain_along_x_percent", "strain_along_y_percent", "the_Si–Si_bond_that_stretches_most_ang"], "rows": ["0.0 | -0.01 | 0.0 | 0.0 | 0.0 | 0.0 | 2.507", "1.0 | 2.44 | 1.1 | 0.5 | -0.2 | -0.3 | 2.516", "2.5 | 5.85 | 6.6 | 1.2 | -0.6 | -0.7 | 2.53", "5.0 | 11.0 | 25.1 | 2.6 | -1.0 | -1.3 | 2.554", "7.5 | 15.4 | 53.6 | 3.8 | -1.4 | -2.0 | 2.578", "10.0 | 19.0 | 90.2 | 5.0 | -2.0 | -2.6 | 2.603", "12.5 | 21.8 | 133.2 | 6.0 | -2.5 | -3.3 | 2.628", "15.0 | 23.6 | 180.2 | 6.9 | -3.2 | -4.0 | 2.654", "17.5 | 24.3 | 228.8 | 7.1 | -4.4 | -4.6 | 2.681", "20.0 | 24.1 | 277.2 | 7.2 | -5.6 | -5.3 | 2.708", "22.5 | 22.9 | 322.9 | 6.9 | -7.1 | -6.1 | 2.736"]}, "tests_of_stability_r2SCAN": {"columns": ["strain_percent", "lowest_phonon", "stiffness_of_the_softest_long_wave_GPa"], "rows": ["10.0 | 3.54 THz at Γ | 51.0", "12.5 | 2.17 THz at Γ | 13.9", "15.0 | 1.94i THz at Γ | –"]}, "path_PBEsol_strain_percent_and_stress_GPa": "0.0 -0.01; 1.0 2.32; 2.5 5.59; 5.0 10.4; 7.5 14.5; 10.0 17.9; 12.5 20.5; 15.0 21.9; 17.5 22.1; 20.0 21.7; 22.5 21.4", "path_RPBE_strain_percent_and_stress_GPa": "0.0 -0.01; 1.0 2.1; 2.5 5.05; 5.0 9.45; 7.5 13.2; 10.0 16.3; 12.5 18.6; 15.0 20.0; 17.5 20.5; 20.0 20.2; 22.5 19.5", "at_the_highest_stress_r2SCAN": {"space_group": "Cmcm (63)", "stresses_xx_yy_zz_yz_xz_xy_GPa_tension_positive": [-0.01, 0.01, 24.3, 0.0, 0.0, 0.0], "bonds_in_the_cell_with_their_lengths_unstrained_and_here_ang": ["4 Si–Si: 2.51 to 2.68", "4 Ti–Si: 2.66 to 2.82", "4 Ti–Si: 2.81 to 2.97", "8 Ti–Si: 2.58 to 2.71", "2 Si–Si: 2.38 to 2.39", "4 Ti–Si: 2.66 to 2.62"], "structure": {"cell_ang": [[-6.466, 0.0, 2.071], [6.466, 0.0, 2.071], [0.0, 3.399, 0.0]], "atoms_ang": ["Ti -5.187 0.850 2.071", "Ti 5.187 2.550 2.071", "Si 3.194 0.850 2.071", "Si -3.194 2.550 2.071", "Si -0.843 0.850 2.071", "Si 0.843 2.550 2.071"]}}, "run_times": ["r²SCAN relaxation of the crystal, in VASP (6 atoms): 825 s on 32 vCPUs (AMD EPYC).", "r²SCAN relaxations along the path, in VASP (6 atoms): 1,312 s on 32 vCPUs (AMD EPYC).", "r²SCAN single point at the peak, and a trial of moments, in VASP (6 atoms): 463 s on 32 vCPUs (AMD EPYC).", "r²SCAN phonons and stiffness of the unstrained crystal, in VASP (36 atoms): 14,177 s on 32 vCPUs (AMD EPYC).", "r²SCAN phonons and stiffness of the strained crystal, in VASP, 3 runs (36 atoms): 7,614 to 9,216 s each on 32 vCPUs (AMD EPYC, Intel Xeon).", "PBEsol relaxation of the crystal, in VASP (6 atoms): 155 s on 32 vCPUs (AMD EPYC).", "PBEsol relaxations along the path, in VASP (6 atoms): 893 s on 32 vCPUs (AMD EPYC).", "RPBE relaxation of the crystal, in VASP (6 atoms): 186 s on 32 vCPUs (Intel Xeon).", "RPBE relaxations along the path, in VASP (6 atoms): 728 s on 32 vCPUs (AMD EPYC)."]}